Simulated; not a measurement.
{"series": "Nb clusters on monolayer 1T-SnS₂", "what_changes": "the number of atoms", "about": "These values are gathered from the members' own records, and the series may have further members that aren't given here. A pair of members is compared in the methods that have both. The methods disagree on it if two put it in opposite orders, each by more than any stated margin, and it's otherwise too close to tell if one is within that margin. Signs are counted likewise. A percentage is null where the mean size is within the margin. Agreement between methods doesn't show that they're right.", "quantities": [{"quantity": "energy per atom over the bulk metal, in eV", "methods_and_checks": ["Slab DFT in our DFT code, on the lowest flat and heaped clusters that a search with learned potentials and DFT found. Each semilocal method relaxed those, and any hybrid's or VASP's values are single points. A positive binding is a gain. One that breaks or much stretches a bond of the slab counts as reacted, and is used only where no other was found, or where most clusters react. A cluster is heaped if an atom sits on top of others, or stands over 1.2 Å above one and clearly further from the slab, so an upright one counts. Any other is called flat, and can be tilted, puckered or even three-dimensional. Either may be a saddle. This method missed our own marks against measurements. In r²SCAN+rVV10, dimers' binding on metals had a median error of 47% (0.09 eV; always guessing the measured median gives 34%), too strong in 6 of 14, with the right sign in 10 of 11 changes over 0.1 eV. Lone atoms' binding, nearly all on metals, had a median error of 26% (0.53 eV; always guessing the measured median gives 15%), too strong in 21 of 26, with the right sign in 48 of 62 changes over 0.1 eV. Whether the flat cluster of six is the lower gave the observed wetting in 50 of 59 pairs, and wrongly said 'wets' in 9 and 'does not wet' in 0, while guessing that metals alone are wetted gets 50. No nitride, silica or passivated face was among these. The search can miss a form's lowest cluster, and the slab, its mesh or a sheet's cell can be too small. A search of twice the effort from another seed, on 25 random pairs whose surface mostly stays intact, ended over 0.1 eV lower for 8 of 129 structures and as much higher for 1 (by at most 1.2 eV, or 11% of that one's binding against free atoms). It found 6 forms that the first hadn't, and missed 3. With a denser mesh (and a metal one layer thicker) or a wider sheet, the binding per atom of 12 clusters of four against free atoms moved by at most 0.09 eV (2%). Heaped less flat moved by at most 0.11 eV (10% of its mean size), but for one case whose new search missed the lowest heap, by 2.0 eV."], "members": [{"member": "2 atoms", "note": "The surface reacts, and a lower structure may well have been missed.", "r²SCAN+rVV10": 0.26, "PBEsol": 0.16, "rev-vdW-DF2": -0.08}, {"member": "3 atoms", "note": "The surface reacts, and a lower structure may well have been missed.", "r²SCAN+rVV10": -0.21, "PBEsol": -0.35, "rev-vdW-DF2": -0.73}], "agreement": {"margin": 0.04, "all methods": {"on_each_member's_sign": {"agree": 1, "disagree": 1}, "on_each_pair's_order": {"agree": 1, "disagree": 0}}, "PBEsol against r²SCAN+rVV10": {"on_each_member's_sign": {"agree": 2, "disagree": 0}, "on_each_pair's_order": {"agree": 1, "disagree": 0}, "mean_difference": -0.12, "mean_absolute_difference_as_percent_of_the_mean_size": 51.1, "mean_absolute_difference_in_changes_between_members_as_percent_of_their_mean_size": 8.5}, "rev-vdW-DF2 against r²SCAN+rVV10": {"on_each_member's_sign": {"agree": 1, "disagree": 1}, "on_each_pair's_order": {"agree": 1, "disagree": 0}, "mean_difference": -0.43, "mean_absolute_difference_as_percent_of_the_mean_size": 183.0, "mean_absolute_difference_in_changes_between_members_as_percent_of_their_mean_size": 38.3}}}]}